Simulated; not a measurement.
{"formula": "Sr2PdSn2O8", "space_group": "C2/m", "property": "effective masses", "method": {"name": "r²SCAN without spin–orbit coupling or phonons, as the bare bands' conductivity masses, averaged over each edge's carriers at 300 K", "program": "The DFT code and BoltzTraP2 26.3.1"}, "notes": ["A carrier's mass is the harmonic mean over directions.", "The distance to the next band is the least at one k-point, among the states within 0.1 eV of the edge.", "Coordinates of k are in the reciprocal axes of the conventional cell.", "The remaining notes are on the crystal's structure and ground state.", "The gap of an oxide of Zn, Cd, In or tetravalent Sn in r²SCAN is often half the real one."], "caution": "Some of these results are doubtful; see the notes after them.", "values": {"electron_mass_mₑ": 2.8, "electron_masses_by_direction_mₑ": {"at 24° from the normal to the ab plane": 1.6, "at 4° from [10−1]": 4.3, "along b": 4.7}, "electron_density_of_states_mass_mₑ": 2.8, "effective_density_of_conduction_states_at_300_K_per_cm3": 1.2e+20, "conduction_bottom_at": "zone-boundary point k = (0, 0, 0.5)", "distance_to_the_next_conduction_band_eV": 0.31, "hole_mass_mₑ": 14, "hole_masses_by_direction_mₑ": {"at 3° from the normal to the bc plane": 12, "along b": 14, "at 3° from c": 17}, "hole_density_of_states_mass_mₑ": 18, "effective_density_of_valence_states_at_300_K_per_cm3": 1.8e+21, "valence_top_at": "near k = (0, 0.25, 0.5)", "distance_to_the_next_valence_band_eV": 0.07}, "structure": {"cell": {"a": 11.816, "b": 6.421, "c": 5.283, "beta": 109.82}, "sites": [["Sr", "4i", 0.2807, 0, 0.8412], ["Pd", "2a", 0, 0, 0], ["Sn", "4h", 0, 0.2597, 0.5], ["O", "4i", 0.0944, 0, 0.3967], ["O", "4i", 0.3891, 0, 0.5224], ["O", "8j", 0.1002, 0.2134, 0.8951]], "relaxed_in": "r²SCAN", "starting_structure": "a guess, made by putting other elements into another crystal's structure, and relaxing or resizing it with learned potentials"}, "ground_state": {"method": "r²SCAN", "program": "dft", "energy_above_hull_meV_per_atom": 0, "magnetic_order": "none"}, "notes_on_the_results": {"notes": ["The valence band comes within 0.02 eV of its top at the zone-boundary point k = (0, 0, 0.5) too.", "HSE06 puts the valence top at zone-boundary point k = (1, 0, −0.5), so the holes' masses may differ from these."], "on_the_method": {"known_error": "We have no test on bands as narrow as its holes', whose masses depend strongly on the functional, and whose real carriers often hop as small polarons."}}, "run_times": {"this_property": ["r²SCAN single point with band energies, 4 runs (13 atoms, 48 k-points): from 9 s (bands at 88 k-points) to 27 s (bands at 289 k-points) on 16 vCPUs (AMD EPYC), summing to 70 s.", "r²SCAN single point with band energies, 2 runs (13 atoms, 48 k-points): 12 s (bands at 1 k-point) and 17 s (bands at 18 k-points) on 4 vCPUs (AMD EPYC).", "BoltzTraP2, band interpolation and Boltzmann transport (13 atoms, 5 bands, 363 irreducible k-points): 9 s on 4 vCPUs (AMD EPYC).", "Together these used 21 vCPU-minutes."]}}